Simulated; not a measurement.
{"material": "R3c BiFeO₃(11-20) on Fd-3m Mg₂GeO₄(110)", "family": "junctions of semiconductors and insulators", "design": {"substrate": "Mg2GeO4", "film": "BiFeO3", "fit": 1}, "method": "One abrupt interface between two stoichiometric slabs in vacuum, at 0 K, with the film strained to the substrate. Indices are on the axes of each space group's standard setting. Each crystal was relaxed beforehand in r²SCAN+rVV10 in VASP. The learned potential PET-MAD ranked its faces and endings, and with D3 chose the arrangement, and but for magnetic metals and some other magnets set the film's thinning and inner displacements and each slab's far face, which DFT holds as they are. r²SCAN+rVV10 in our DFT code (PAW, 480 eV, dipole correction) relaxed up to 6 Å on each side of the interface, and the same atoms of each slab alone, for up to three pairs of endings. The values are those of the pair with the highest work of separation less the cost of its two cuts, which is the potential's less what the bare slabs gain in DFT. Band edges are those of the unstrained bulk crystals in HSE06, plus any spin–orbit shift from r²SCAN in VASP, lined up by the atoms' potentials in each slab's middle, and followed to the interface along any field there.", "check_against_measurements": {"summary": "The valence offsets were compared with published measurements on 103 pairs, whatever face was measured, and the conduction offsets on 40, many of them derived from measured gaps. They were 0.91 and 0.93 eV off (root mean square). Half of the valence offsets were within 0.38 eV, but 19 missed by over 1 eV, and the worst by 3.9 eV. Sorted afterwards, those with a face that is said to be made neutral by a partly filled plane, or with a warning of a field, did no better than predicting no change, and those with a gap of over 6 eV were about 1.2 eV off. The work and the dipole are unchecked. About a fifth of the library was added after this comparison: most of its magnets, ordered alloys and semimetals, every crystal of over 24 atoms, and those with Pr, Nd or a noble gas.", "properties": {"valence offset": {"bar": "missed, with a mean error in a change of 0.92 eV, against a bar of 0.35 and 1.76 for predicting no change", "least_change_taken_as_resolved": "0.95 eV"}, "conduction offset": {"bar": "missed, with a mean error in a change of 0.70 eV, against a bar of 0.35 and 1.42 for predicting no change", "least_change_taken_as_resolved": "0.95 eV"}}}, "known_limit": "Our DFT code often warns that a k-mesh, which is shifted off Γ, lacks the crystal's symmetry. For 107 bulk crystals with that warning, the HSE06 gaps were within 0.1 eV of VASP's. Its effect on the slabs is untested.", "warnings": ["HSE06 can miss a magnet's gap by over 1 eV. It makes those of iron(III)'s and chromium(III)'s oxides too wide, and those of manganese(II)'s compounds too narrow.", "Nothing tests how far the two crystals would react in time, or whether this interface could be grown. Other faces, endings or oxygen contents can give very different values."], "caution": "Some of these results are doubtful; see the notes after them.", "substrate": {"formula": "Mg2GeO4", "space_group": "Fd-3m", "lattice_lengths_A": [8.221, 8.221, 8.221], "face": "(110)", "cells_in_the_ending": 1, "outer_planes_before_relaxing": "MgO₂, Mg₂Ge₂O₄ at 1.5 Å, Mg₂O₄ at 2.9 Å (the cut goes through a plane of Mg₂O₄, and leaves it partly filled, with MgO₂)", "on_the_relaxed_bare_face": "each element's outermost atom lies at a depth of 0.0 Å for Mg, 0.0 Å for O and 1.4 Å for Ge", "hse06_gap_eV": 5.25, "r2scan_rvv10_gap_without_spin_orbit_coupling_eV": 4.12, "spin_orbit_coupling_included": true, "bare_ionisation_energy_eV": 8.78, "bare_electron_affinity_eV": 3.53}, "film": {"formula": "BiFeO3", "space_group": "R3c", "lattice_lengths_A": [5.558, 5.558, 13.717], "face": "(11-20)", "cells_in_the_ending": 1, "outer_planes_before_relaxing": "O, O at 0.4 Å, O at 1.1 Å, Bi₂Fe₂ at 1.5 Å (the cut goes through a plane of O₃, and leaves it partly filled, with O)", "on_the_relaxed_bare_face": "each element's outermost atom lies at a depth of 0.0 Å for O, 1.0 Å for Bi and 1.5 Å for Fe", "space_group_note": "The group is that without the spins. The cell was relaxed in a magnetic order of lower symmetry.", "note": "The lattice lengths are the unstrained crystal's, and the bare levels the strained film's.", "hse06_gap_eV": 3.38, "r2scan_rvv10_gap_without_spin_orbit_coupling_eV": 1.89, "spin_orbit_coupling_included": false, "bare_ionisation_energy_eV": 7.15, "bare_electron_affinity_eV": 3.77}, "fit": "1 cell of BiFeO₃(11-20) on 1 of Mg₂GeO₄(110), with [1-10-1] along [1-10], in 47.8 Å² and 168 atoms; the film is strained by +4.6% and +3.8% in the plane and −2.7% along its normal", "values": {"valence_offset_eV": 1.25, "conduction_offset_eV": -0.62, "work_of_separation_J_per_m2": 3.04, "shortest_distance_across_A": 1.77, "interface_dipole_eV": -0.38, "alignment": "straddling (type I), with the lower conduction edge in BiFeO₃ and the higher valence edge in BiFeO₃"}, "standard_errors": {"work_of_separation_J_per_m2": 0.07, "valence_offset_eV": 0.06, "conduction_offset_eV": 0.06, "interface_dipole_eV": 0.24, "shortest_distance_across_A": 0.1}, "definitions": {"valence_offset_eV": "The film's valence edge less the substrate's.", "conduction_offset_eV": "The film's conduction edge less the substrate's.", "work_of_separation_J_per_m2": "The energy to part the interface into two relaxed slabs, with the film still strained.", "shortest_distance_across_A": "The shortest distance between an atom of the substrate and one of the film.", "interface_dipole_eV": "How far joining raises the film's levels against the substrate's, from where a common vacuum level puts them.", "standard_errors": "Rough allowances for tied endings, a field in a slab, charge in r²SCAN's bands or a semimetal's gap on the k-mesh. They aren't statistical, and leave out the method's own error."}, "search": ["the learned potential PET-MAD, with D3's dispersion, relaxed 96 placings of 6 pairs of endings, and has a work of separation of 2.98 J/m² for this one", "Mg₂GeO₄ ends, before relaxing and in one cell of its face, in MgO₂, Mg₂Ge₂O₄ at 1.5 Å, Mg₂O₄ at 2.9 Å (the cut goes through a plane of Mg₂O₄, and leaves it partly filled, with MgO₂)", "BiFeO₃ ends, before relaxing and in one cell of its face, in O, O at 0.4 Å, O at 1.1 Å, Bi₂Fe₂ at 1.5 Å (the cut goes through a plane of O₃, and leaves it partly filled, with O)", "the potential has no spin, and was given Ga in place of Fe"], "other_endings": ["in the same DFT with BiFeO₃ ending in O₂, O at 0.9 Å, Bi₂Fe₂ at 1.3 Å, O at 1.7 Å (the cut goes through a plane of O₃, and leaves it partly filled, with O₂), which ranks 0.02 J/m² behind: valence offset +1.36 eV, conduction offset −0.51 eV, dipole −0.86 eV and work of separation 2.94 J/m², with a bare ionisation energy of 6.55 eV for BiFeO₃ and O–Ge nearest across (its joined cell's furthest atom, of O, moved 2.53 Å; less sure, for a field in a slab, a rearranged joined cell and a rearranged bare slab)", "in the same DFT with Mg₂GeO₄ ending in another arrangement of the same planes and BiFeO₃ ending in O₂, O at 0.9 Å, Bi₂Fe₂ at 1.3 Å, O at 1.7 Å (the cut goes through a plane of O₃, and leaves it partly filled, with O₂), which ranks 0.04 J/m² behind: valence offset +1.30 eV, conduction offset −0.57 eV, dipole −0.05 eV and work of separation 2.90 J/m², with a bare ionisation energy of 7.90 eV for Mg₂GeO₄, a bare ionisation energy of 6.55 eV for BiFeO₃ and Fe–O nearest across (its joined cell's furthest atom, of O, moved 2.86 Å; less sure, for a field in a slab, a rearranged joined cell and a rearranged bare slab)", "another pair of endings ties with the first, in this ranking or in the potential's alone, so its values could have come first"], "bonding": "shortest distance across 1.77 Å (O–Ge, the film's atom first); contacts within 1.17 times their covalent radii and 0.7 Å of both atoms' shortest: O–Ge 2.1 per nm² at 1.77 Å, Fe–O 4.2 per nm² at 1.88–1.98 Å, O–Mg 6.3 per nm² at 2.00–2.08 Å, Bi–O 2.1 per nm² at 2.30 Å", "magnetism": ["bulk BiFeO₃ is antiferromagnetic, with 4.0 µB on Fe, which came lowest from 6 collinear starts in VASP's r²SCAN before it was relaxed, by 89 meV for each magnetic atom; longer and non-collinear orders weren't tried, and the real crystal's may differ", "in our DFT code's spheres, which differ from VASP's, its magnetic atoms nearest the interface have 3.7 µB on Fe, against 3.5 to 3.7 µB on Fe at the bare face; inside the slab they have 3.7 µB on Fe", "BiFeO₃'s cells are counted as magnetic ones, and its slab's moments needn't cancel", "BiFeO₃'s edges leave out spin–orbit coupling", "with spins started as in the bulk, the joined cell has 0.0 µB, and its parts 0.0"], "moments_of_the_structures_atoms_bohr_magnetons": [-0.0, 0.0, -0.0, 0.0, -0.0, -0.0, -0.0, 0.0, -0.0, 0.0, -0.0, 0.0, 0.0, 0.0, 0.0, 0.0, -0.0, -0.0, -0.0, -0.0, -0.0, 0.0, 0.0, -0.0, 0.0, 0.0, 0.0, 0.0, -0.0, -0.0, -0.0, 0.0, -0.0, -0.0, -0.0, 0.0, -0.0, 0.0, 0.0, -0.0, 0.0, 0.0, 0.0, 0.0, -0.0, 0.0, 0.0, -0.0, 0.0, 0.0, 0.0, 0.0, 0.0, 0.0, 0.0, -0.0, 0.0, -0.0, -0.0, -0.0, -0.0, 0.0, 0.0, 0.0, -0.0, 0.0, 0.0, -0.0, -0.0, -0.0, 0.0, 0.0, 0.0, 0.0, 0.0, -0.0, -0.0, 0.0, -0.0, 0.0, -0.0, 0.0, 0.0, 0.0, 0.0, -0.0, -0.0, -0.0, -0.0, 0.0, 0.0, 0.0, -0.0, 0.0, 0.0, -0.18, -0.0, 0.1, -0.19, 0.1, -0.07, 0.0, -0.0, 3.62, -3.5, 0.14, -0.0, 0.08, 0.02, -0.08, -0.12, -0.0, 0.0, 3.69, -3.69, 0.1, 0.05, 0.05, -0.08, -0.08, -0.09, -0.0, 0.0, 3.73, -3.72, 0.1, 0.09, 0.07, -0.06, -0.09, -0.1, -0.0, 0.0, 3.72, -3.72, 0.1, 0.09, 0.06, -0.06, -0.09, -0.1, -0.0, 0.0, 3.72, -3.74, 0.1, 0.09, 0.07, -0.06, -0.08, -0.06, -0.0, 0.0, 3.74, -3.71, 0.06, 0.09, 0.07, -0.09, -0.05, -0.01, 0.0, 0.0, 3.72, -3.7, 0.05, -0.05, 0.04], "structure": {"cell_A": [[5.813, 0.0, 0.0], [0.0, 8.221, 0.0], [0.0, 0.0, 53.76]], "symbols": "O Mg O Mg Mg Ge Ge O O O O O O Mg Mg O O Mg Mg Ge Ge O O O O O O Mg Mg O O Mg Mg Ge Ge O O O O O O Mg Mg O O Mg Mg Ge Ge O O O O O O Mg Mg O O Mg Mg Ge Ge O O O O O O Mg Mg O O Mg Mg Ge Ge O O O O O O Mg Mg O O Mg Mg Ge Ge O O O O O Mg O O O O Bi Bi Fe Fe O O O O O O Bi Bi Fe Fe O O O O O O Bi Bi Fe Fe O O O O O O Bi Bi Fe Fe O O O O O O Bi Bi Fe Fe O O O O O O Bi Bi Fe Fe O O O O O O Bi Bi Fe Fe O O O", "substrate_atoms": 98, "positions_from_the_learned_potential_A": [[2.91, 1.04, 7.27], [2.9, 7.4, 7.3], [2.9, 5.51, 7.36], [1.59, 5.01, 8.67], [4.22, 5.01, 8.67], [0.0, 8.01, 9.14], [2.9, 2.06, 8.65], [4.33, 3.07, 8.76], [4.4, 7.19, 8.67], [1.48, 3.07, 8.76], [1.41, 7.19, 8.67], [2.91, 5.16, 10.23], [5.81, 5.19, 10.08], [5.81, 3.1, 10.05], [2.91, 7.17, 10.18], [2.91, 0.98, 10.19], [5.81, 1.07, 10.26], [4.32, 1.07, 11.65], [1.49, 1.07, 11.65], [2.91, 4.1, 11.64], [5.81, 6.11, 11.62], [1.42, 7.19, 11.59], [1.44, 3.1, 11.65], [4.39, 7.2, 11.6], [4.37, 3.1, 11.64], [0.0, 1.03, 13.09], [2.91, 1.03, 13.09], [2.91, 7.19, 13.09], [5.81, 3.08, 13.09], [5.81, 5.14, 13.09], [2.91, 5.14, 13.09], [1.45, 5.14, 14.54], [4.36, 5.14, 14.54], [0.0, 0.0, 14.54], [2.91, 2.06, 14.54], [4.36, 3.08, 14.54], [4.36, 7.19, 14.54], [1.45, 3.08, 14.54], [1.46, 7.19, 14.54], [2.91, 5.14, 15.99], [5.81, 5.14, 15.99], [5.81, 3.08, 16.0], [2.91, 7.19, 16.0], [2.91, 1.03, 16.0], [5.81, 1.03, 16.0], [4.36, 1.03, 17.45], [1.45, 1.03, 17.45], [2.91, 4.11, 17.45], [0.0, 6.17, 17.45], [1.46, 7.2, 17.45], [1.45, 3.08, 17.45], [4.36, 7.2, 17.45], [4.36, 3.08, 17.45], [5.81, 1.03, 18.9], [2.91, 1.03, 18.9], [2.91, 7.19, 18.9], [0.0, 3.08, 18.9], [0.0, 5.14, 18.91], [2.91, 5.14, 18.91], [1.45, 5.14, 20.36], [4.36, 5.14, 20.36], [0.0, 0.0, 20.36], [2.91, 2.06, 20.36], [4.36, 3.08, 20.36], [4.36, 7.19, 20.36], [1.45, 3.08, 20.36], [1.46, 7.19, 20.36], [2.91, 5.14, 21.81], [0.0, 5.14, 21.81], [0.0, 3.08, 21.81], [2.91, 7.19, 21.81], [2.91, 1.03, 21.81], [0.0, 1.03, 21.81], [4.36, 1.04, 23.27], [1.46, 1.03, 23.26], [2.91, 4.1, 23.26], [5.81, 6.16, 23.26], [1.44, 7.2, 23.26], [1.45, 3.08, 23.29], [4.37, 7.2, 23.24], [4.37, 3.09, 23.26], [0.01, 1.04, 24.71], [2.89, 1.01, 24.72], [2.91, 7.17, 24.69], [0.02, 3.07, 24.82], [0.02, 5.14, 24.71], [2.89, 5.14, 24.69], [1.45, 5.17, 26.18], [4.35, 5.06, 26.14], [5.8, 0.0, 26.12], [2.93, 2.1, 26.15], [4.34, 3.08, 26.12], [4.4, 7.16, 26.07], [1.47, 3.1, 26.29], [1.47, 7.24, 26.21], [2.9, 5.32, 27.58], [3.08, 7.35, 27.51], [2.94, 1.1, 27.64], [4.87, 4.6, 46.49], [5.7, 1.19, 46.18], [4.4, 7.28, 45.41], [0.8, 7.66, 45.31], [0.41, 3.34, 45.54], [4.24, 0.94, 44.87], [4.28, 5.48, 45.01], [4.39, 2.78, 44.57], [0.17, 5.28, 44.1], [2.58, 0.58, 44.0], [5.71, 0.43, 43.63], [3.06, 5.15, 43.66], [1.47, 3.03, 42.79], [3.68, 3.34, 42.47], [3.63, 7.33, 42.37], [1.14, 5.13, 42.49], [1.24, 1.17, 42.49], [1.5, 7.0, 42.08], [3.0, 1.0, 41.37], [5.47, 4.74, 41.24], [2.56, 4.75, 41.04], [0.14, 1.04, 40.92], [4.36, 7.1, 40.16], [0.79, 7.48, 39.82], [0.79, 3.37, 39.79], [4.06, 1.1, 39.76], [4.06, 5.21, 39.84], [4.36, 2.99, 39.44], [0.14, 5.15, 38.67], [2.57, 0.64, 38.56], [5.47, 0.64, 38.33], [3.05, 5.15, 38.22], [1.46, 2.99, 37.45], [3.7, 3.37, 37.11], [3.7, 7.48, 37.08], [1.16, 5.21, 37.05], [1.16, 1.1, 37.14], [1.45, 7.1, 36.74], [3.05, 1.04, 35.97], [5.48, 4.75, 35.86], [2.56, 4.75, 35.63], [0.14, 1.04, 35.52], [4.36, 7.1, 34.75], [0.79, 7.48, 34.41], [0.79, 3.37, 34.38], [4.06, 1.1, 34.35], [4.06, 5.21, 34.43], [4.36, 2.99, 34.04], [0.14, 5.15, 33.27], [2.64, 0.67, 33.12], [5.49, 0.63, 32.97], [2.99, 5.12, 32.86], [1.44, 2.95, 31.99], [3.64, 3.3, 31.73], [3.74, 7.61, 31.64], [1.28, 5.26, 31.73], [1.15, 1.07, 31.72], [1.49, 7.19, 31.44], [2.98, 1.08, 30.49], [5.8, 5.16, 30.29], [2.65, 4.74, 30.32], [5.72, 0.81, 30.28], [4.22, 7.04, 29.19], [0.58, 7.21, 29.25], [0.89, 3.56, 28.76], [4.25, 1.35, 29.01], [4.05, 5.06, 29.04], [4.56, 3.17, 29.13], [5.77, 5.12, 27.66], [5.69, 0.76, 27.71]], "relaxed_positions_A": [[2.91, 1.04, 7.27], [2.9, 7.4, 7.3], [2.9, 5.51, 7.36], [1.59, 5.01, 8.67], [4.22, 5.01, 8.67], [0.0, 8.01, 9.14], [2.9, 2.06, 8.65], [4.33, 3.07, 8.76], [4.4, 7.19, 8.67], [1.48, 3.07, 8.76], [1.41, 7.19, 8.67], [2.91, 5.16, 10.23], [5.81, 5.19, 10.08], [5.81, 3.1, 10.05], [2.91, 7.17, 10.18], [2.91, 0.98, 10.19], [5.81, 1.07, 10.26], [4.32, 1.07, 11.65], [1.49, 1.07, 11.65], [2.91, 4.1, 11.64], [5.81, 6.11, 11.62], [1.42, 7.19, 11.59], [1.44, 3.1, 11.65], [4.39, 7.2, 11.6], [4.37, 3.1, 11.64], [0.0, 1.03, 13.09], [2.91, 1.03, 13.09], [2.91, 7.19, 13.09], [5.81, 3.08, 13.09], [5.81, 5.14, 13.09], [2.91, 5.14, 13.09], [1.45, 5.14, 14.54], [4.36, 5.14, 14.54], [0.0, 0.0, 14.54], [2.91, 2.06, 14.54], [4.36, 3.08, 14.54], [4.36, 7.19, 14.54], [1.45, 3.08, 14.54], [1.46, 7.19, 14.54], [2.91, 5.14, 15.99], [5.81, 5.14, 15.99], [5.81, 3.08, 16.0], [2.91, 7.19, 16.0], [2.91, 1.03, 16.0], [5.81, 1.03, 16.0], [4.36, 1.03, 17.45], [1.45, 1.03, 17.45], [2.91, 4.11, 17.45], [0.0, 6.17, 17.45], [1.46, 7.2, 17.45], [1.45, 3.08, 17.45], [4.36, 7.2, 17.45], [4.36, 3.08, 17.45], [5.81, 1.03, 18.9], [2.91, 1.03, 18.9], [2.91, 7.19, 18.9], [0.0, 3.08, 18.9], [0.0, 5.14, 18.91], [2.91, 5.14, 18.91], [1.45, 5.14, 20.36], [4.36, 5.14, 20.36], [0.0, 0.0, 20.36], [2.91, 2.06, 20.36], [4.36, 3.08, 20.36], [4.36, 7.19, 20.36], [1.45, 3.08, 20.36], [1.46, 7.19, 20.36], [2.91, 5.14, 21.81], [0.0, 5.14, 21.81], [0.0, 3.08, 21.81], [2.91, 7.19, 21.81], [2.91, 1.03, 21.81], [0.0, 1.03, 21.81], [4.37, 1.04, 23.26], [1.47, 1.04, 23.25], [2.92, 4.12, 23.26], [5.82, 6.16, 23.26], [1.46, 7.2, 23.27], [1.47, 3.09, 23.29], [4.38, 7.2, 23.25], [4.37, 3.09, 23.26], [0.03, 1.07, 24.69], [2.92, 1.01, 24.71], [2.93, 7.17, 24.7], [0.02, 3.1, 24.77], [0.04, 5.16, 24.72], [2.91, 5.14, 24.71], [1.47, 5.19, 26.21], [4.4, 5.09, 26.17], [5.85, 0.05, 26.13], [2.99, 2.08, 26.13], [4.38, 3.09, 26.13], [4.44, 7.21, 26.12], [1.51, 3.08, 26.25], [1.49, 7.26, 26.22], [2.95, 5.36, 27.56], [3.06, 7.36, 27.52], [2.92, 1.13, 27.64], [4.82, 4.58, 46.59], [5.65, 1.17, 46.28], [4.35, 7.27, 45.51], [0.76, 7.64, 45.41], [0.37, 3.33, 45.64], [4.2, 0.93, 44.97], [4.24, 5.47, 45.11], [4.35, 2.77, 44.67], [0.12, 5.26, 44.2], [2.53, 0.56, 44.1], [5.67, 0.41, 43.73], [3.01, 5.14, 43.76], [1.43, 3.02, 42.89], [3.63, 3.33, 42.57], [3.59, 7.32, 42.47], [1.1, 5.12, 42.59], [1.2, 1.15, 42.59], [1.46, 6.99, 42.18], [2.96, 0.99, 41.47], [5.43, 4.73, 41.35], [2.52, 4.73, 41.14], [0.1, 1.03, 41.02], [4.32, 7.09, 40.26], [0.74, 7.47, 39.92], [0.75, 3.36, 39.89], [4.02, 1.09, 39.86], [4.02, 5.2, 39.94], [4.32, 2.98, 39.55], [0.1, 5.14, 38.77], [2.52, 0.62, 38.66], [5.43, 0.62, 38.43], [3.0, 5.14, 38.32], [1.41, 2.98, 37.55], [3.65, 3.36, 37.21], [3.65, 7.47, 37.18], [1.11, 5.2, 37.15], [1.11, 1.08, 37.24], [1.41, 7.09, 36.84], [3.0, 1.03, 36.07], [5.43, 4.73, 35.96], [2.52, 4.73, 35.73], [0.1, 1.03, 35.62], [4.32, 7.09, 34.85], [0.74, 7.47, 34.51], [0.75, 3.36, 34.48], [4.02, 1.09, 34.45], [4.02, 5.2, 34.53], [4.32, 2.98, 34.14], [0.1, 5.14, 33.37], [2.57, 0.58, 33.25], [5.48, 0.6, 33.04], [2.98, 5.2, 32.9], [1.41, 3.0, 32.13], [3.59, 3.35, 31.79], [3.64, 7.5, 31.78], [1.14, 5.15, 31.75], [1.11, 1.07, 31.79], [1.47, 7.12, 31.46], [2.92, 1.12, 30.68], [5.52, 5.35, 30.46], [2.55, 4.68, 30.33], [5.77, 0.83, 30.3], [4.13, 7.23, 29.21], [0.5, 7.09, 29.35], [0.76, 3.1, 28.43], [4.15, 1.22, 29.18], [3.98, 4.99, 29.1], [4.48, 3.08, 29.17], [5.82, 4.98, 27.67], [5.75, 0.94, 27.66]], "largest_force_eV_per_A": 0.062}, "notes_on_the_results": {"warnings": ["Mg₂GeO₄'s bare levels, and so the dipole, are those of its partly filled plane, and may be far from a real surface's. So may the line-up, where the crystals hardly bond.", "BiFeO₃'s bare levels, and so the dipole, are those of its partly filled plane, and may be far from a real surface's. So may the line-up, where the crystals hardly bond."]}, "run_times": ["structure search with the learned potential PET-MAD and D3 (168 atoms): 899 s on 16 vCPUs (AMD EPYC).", "r²SCAN+rVV10 potentials and edges of a bulk crystal in our DFT code, 2 runs (10 to 14 atoms): 4 to 40 s each on 16 vCPUs (AMD EPYC).", "HSE06 band edges of a bulk crystal in our DFT code, 2 runs (10 to 14 atoms): 12 to 28 s each on 16 vCPUs (AMD EPYC).", "r²SCAN+rVV10 relaxation of a slab in our DFT code, 7 runs (70 to 168 atoms): 81 to 3,025 s each on 16 vCPUs (Intel Xeon).", "r²SCAN+rVV10 single point of a slab in our DFT code, 3 runs (168 atoms): 280 to 570 s each on 60 vCPUs (Intel Xeon).", "r²SCAN+rVV10 single point of a slab in our DFT code, 4 runs (70 to 98 atoms): 106 to 157 s each on 16 vCPUs (Intel Xeon)."]}